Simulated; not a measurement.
{"formula": "Ba2ScO3Br", "space_group": "P4/nmm", "property": "band gap", "method": {"name": "HSE06, without phonons or spin–orbit coupling, but for the values that name the coupling", "program": "dft", "known_error": "In our tests on crystals other than halides to which it gave 4 to 6 eV, HSE06 missed 14 measured band gaps by 0.4 eV on average, nearly always too narrow, and 28 edges of absorption by as much, either way."}, "structure": {"origin_choice": 2, "cell": {"a": 4.219, "c": 15.51}, "sites": [["Ba", "2c", 0.25, 0.25, 0.0923], ["Ba", "2c", 0.25, 0.25, 0.3342], ["Sc", "2c", 0.25, 0.25, 0.7966], ["O", "2c", 0.25, 0.25, 0.923], ["O", "4f", 0.75, 0.25, 0.2232], ["Br", "2c", 0.25, 0.25, 0.5796]], "relaxed_in": "r²SCAN", "starting_structure": "a guess, made by putting other elements into another crystal's structure, and relaxing or resizing it with learned potentials"}, "values": {"band_gap_eV": 5.0, "gap_type": "indirect", "valence_top_at": "M", "conduction_bottom_at": "Γ", "least_direct_gap_eV": 5.21, "least_direct_gap_at": "Γ", "band_gap_with_spin_orbit_eV": 5.0}, "ground_state": {"method": "r²SCAN", "program": "dft", "energy_above_hull_meV_per_atom": 0, "band_gap_eV": 4.01, "magnetic_order": "none"}, "notes_on_the_results": {"notes": ["Spin–orbit coupling doesn't change the gap in r²SCAN on this structure, and so is taken not to change HSE06's."]}, "run_times": {"this_property": ["HSE06 single point with band energies (14 atoms, 36 k-points, bands at 2 k-points): 13 s on 16 vCPUs (AMD EPYC).", "r²SCAN+SOC single point with band energies (14 atoms, 32 k-points, with a search for the band edges over many further k-points): 9 s on 16 vCPUs (Intel Xeon).", "Together these used 5.9 vCPU-minutes.", "Of these, the runs added for a study of the band edges with spin–orbit coupling (methods run: r²SCAN+SOC) used 2.4 vCPU-minutes.", "A calculation may also rest on runs that weren't added for it."]}}